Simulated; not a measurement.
{"material": "P4/nmm LaCuOS(001) on Pnma SrHfO₃(010)", "family": "junctions of semiconductors and insulators", "design": {"substrate": "SrHfO3", "film": "LaCuOS", "fit": 1}, "method": "One abrupt interface between two stoichiometric slabs in vacuum, at 0 K, with the film strained to the substrate. Indices are on the axes of each space group's standard setting. Each crystal was relaxed beforehand in r²SCAN+rVV10 in VASP. The learned potential PET-MAD ranked its faces and endings, and with D3 chose the arrangement, and but for magnetic metals and some other magnets set the film's thinning and inner displacements and each slab's far face, which DFT holds as they are. r²SCAN+rVV10 in our DFT code (PAW, 480 eV, dipole correction) relaxed up to 6 Å on each side of the interface, and the same atoms of each slab alone, for up to three pairs of endings. The values are those of the pair with the highest work of separation less the cost of its two cuts, which is the potential's less what the bare slabs gain in DFT. That pair's bare film is then compared, by its shape, with a table, made once beforehand, of the substrates that this library's calculations relaxed for the same cut of its face. Here the most like of them lies clearly above the lowest in a cell that tiles this one, of those with no more paired anions. So the film is also started from that lowest slab, strained to fit, and relaxed and run in the same way as the search's. It ends 0.14 J/m² lower, so the work of separation, the film's bare levels and the dipole are that film's. The field that carries the film's band edges to the interface in the joined cell is still fitted with the search's own film. Band edges are those of the unstrained bulk crystals in HSE06, plus any spin–orbit shift, lined up by the atoms' potentials in each slab's middle, and followed to the interface along any field there. The spin–orbit shifts of SrHfO₃ and LaCuOS are from r²SCAN in VASP.", "check_against_measurements": {"summary": "The valence offsets were compared with published measurements on 103 pairs, whatever face was measured, and the conduction offsets on 40, many of them derived from measured gaps. They were 0.91 and 0.93 eV off (root mean square). Half of the valence offsets were within 0.38 eV, but 19 missed by over 1 eV, and the worst by 3.9 eV. Sorted afterwards, those with a face that is said to be made neutral by a partly filled plane, or with a warning of a field, did no better than predicting no change, and those with a gap of over 6 eV were about 1.2 eV off. The work and the dipole are unchecked. About a fifth of the library was added after this comparison: most of its magnets, ordered alloys and semimetals, every crystal of over 24 atoms, and those with Pr, Nd or a noble gas.", "properties": {"valence offset": {"bar": "missed, with a mean error in a change of 0.92 eV, against a bar of 0.35 and 1.76 for predicting no change", "least_change_taken_as_resolved": "0.95 eV"}, "conduction offset": {"bar": "missed, with a mean error in a change of 0.70 eV, against a bar of 0.35 and 1.42 for predicting no change", "least_change_taken_as_resolved": "0.95 eV"}}}, "warnings": ["Nothing tests how far the two crystals would react in time, or whether this interface could be grown. Other faces, endings or oxygen contents can give very different values."], "caution": "Some of these results are doubtful; see the notes after them.", "substrate": {"formula": "SrHfO3", "space_group": "Pnma", "lattice_lengths_A": [5.779, 8.146, 5.761], "face": "(010)", "cells_in_the_ending": 1, "outer_planes_before_relaxing": "Sr₂O₂, Hf₂O₂ at 1.9 Å, O₂ at 2.3 Å", "on_the_relaxed_bare_face": "each element's outermost atom lies at a depth of 0.0 Å for O, 0.2 Å for Sr and 2.0 Å for Hf", "hse06_gap_eV": 5.74, "r2scan_rvv10_gap_without_spin_orbit_coupling_eV": 4.77, "spin_orbit_coupling_included": true, "bare_ionisation_energy_eV": 5.27, "bare_electron_affinity_eV": -0.47}, "film": {"formula": "LaCuOS", "space_group": "P4/nmm", "lattice_lengths_A": [3.965, 3.965, 8.464], "face": "(001)", "cells_in_the_ending": 1, "outer_planes_before_relaxing": "Cu, S at 1.3 Å, La at 3.0 Å (the cut goes through a plane of Cu₂, and leaves it partly filled, with Cu)", "on_the_relaxed_bare_face": "each element's outermost atom lies at a depth of 0.0 Å for Cu, 0.5 Å for S, 2.4 Å for La and 3.6 Å for O", "note": "The lattice lengths are the unstrained crystal's, and the bare levels the strained film's.", "hse06_gap_eV": 2.86, "r2scan_rvv10_gap_without_spin_orbit_coupling_eV": 1.91, "spin_orbit_coupling_included": true, "bare_ionisation_energy_eV": 5.96, "bare_electron_affinity_eV": 3.1}, "fit": "2 cells of LaCuOS(001) on 1 of SrHfO₃(010), with [1-10] along [001], in 33.3 Å² and 98 atoms; the film is strained by +3.1% and +2.8% in the plane and −3.5% along its normal", "values": {"valence_offset_eV": 2.27, "conduction_offset_eV": -0.61, "work_of_separation_J_per_m2": 1.52, "shortest_distance_across_A": 1.93, "interface_dipole_eV": 2.96, "alignment": "straddling (type I), with the lower conduction edge in LaCuOS and the higher valence edge in LaCuOS"}, "standard_errors": {}, "definitions": {"valence_offset_eV": "The film's valence edge less the substrate's.", "conduction_offset_eV": "The film's conduction edge less the substrate's.", "work_of_separation_J_per_m2": "The energy to part the interface into two relaxed slabs, with the film still strained.", "shortest_distance_across_A": "The shortest distance between an atom of the substrate and one of the film.", "interface_dipole_eV": "How far joining raises the film's levels against the substrate's, from where a common vacuum level puts them."}, "search": ["the learned potential PET-MAD, with D3's dispersion, relaxed 32 placings of 2 pairs of endings, and has a work of separation of 1.75 J/m² for this one, against its own bare slabs", "SrHfO₃ ends, before relaxing and in one cell of its face, in Sr₂O₂, Hf₂O₂ at 1.9 Å, O₂ at 2.3 Å", "LaCuOS ends, before relaxing and in one cell of its face, in Cu, S at 1.3 Å, La at 3.0 Å (the cut goes through a plane of Cu₂, and leaves it partly filled, with Cu)"], "other_endings": ["with SrHfO₃ ending in Hf₂O₂, O₂ at 0.6 Å, Sr₂O₂ at 2.3 Å, the search's own cells rank 0.13 J/m² behind in the same DFT, and that pair was taken no further"], "bonding": "shortest distance across 1.93 Å (Cu–O, the film's atom first); contacts within 1.17 times their covalent radii and 0.7 Å of both atoms' shortest: Cu–O 6.0 per nm² at 1.93 Å, S–Sr 6.0 per nm² at 3.28–3.35 Å", "structure": {"cell_A": [[5.761, 0.0, 0.0], [0.0, 5.779, 0.0], [0.0, 0.0, 57.6]], "symbols": "O O Hf Hf O O Sr Sr O O O O Hf Hf O O Sr Sr O O O O Hf Hf O O Sr Sr O O O O Hf Hf O O Sr Sr O O O O Hf Hf O O Sr Sr O O Cu S La O O La S Cu Cu S La O O La S Cu Cu S La O O La S Cu Cu S La O O La S Cu Cu S La O O La S Cu Cu S La O O La S Cu", "substrate_atoms": 50, "positions_from_the_learned_potential_A": [[4.23, 1.35, 6.78], [4.41, 4.24, 6.77], [2.94, 2.9, 7.02], [5.71, 0.01, 7.02], [1.5, 4.38, 7.21], [1.38, 1.49, 7.21], [2.84, 0.08, 8.84], [0.04, 2.96, 8.83], [3.25, 2.84, 8.96], [5.4, 5.72, 8.96], [1.24, 1.65, 10.7], [1.64, 4.54, 10.71], [0.01, 5.77, 11.01], [2.87, 2.88, 11.01], [4.5, 4.15, 11.29], [4.14, 1.26, 11.29], [2.91, 5.64, 13.03], [5.73, 2.75, 13.03], [2.49, 2.97, 13.03], [0.39, 0.08, 13.03], [4.14, 1.26, 14.78], [4.5, 4.15, 14.78], [2.88, 2.89, 15.07], [0.0, 0.0, 15.07], [1.62, 4.52, 15.36], [1.26, 1.63, 15.36], [2.85, 0.14, 17.11], [0.03, 3.03, 17.11], [3.27, 2.81, 17.11], [5.37, 5.7, 17.11], [1.26, 1.63, 18.85], [1.62, 4.52, 18.85], [0.0, 0.0, 19.14], [2.88, 2.89, 19.14], [4.5, 4.15, 19.43], [4.14, 1.26, 19.43], [2.91, 5.63, 21.18], [5.74, 2.74, 21.17], [2.48, 2.98, 21.18], [0.4, 0.1, 21.18], [4.09, 1.22, 22.94], [4.56, 4.11, 22.93], [2.88, 2.91, 23.23], [0.01, 0.01, 23.23], [1.69, 4.59, 23.5], [1.19, 1.69, 23.53], [2.95, 0.19, 25.23], [5.74, 3.1, 25.24], [3.25, 2.79, 25.22], [5.37, 5.6, 25.23], [3.06, 0.24, 50.83], [4.5, 4.57, 50.12], [1.61, 4.59, 48.37], [3.05, 0.26, 47.19], [3.05, 3.15, 47.17], [4.49, 4.59, 45.97], [1.61, 4.59, 44.41], [3.05, 0.26, 43.13], [3.05, 3.15, 43.13], [4.49, 4.59, 41.84], [1.61, 4.59, 40.25], [3.05, 0.26, 39.04], [3.05, 3.14, 39.04], [4.49, 4.59, 37.83], [1.61, 4.59, 36.24], [3.05, 0.26, 34.96], [3.05, 3.15, 34.96], [4.49, 4.59, 33.67], [1.61, 4.59, 32.1], [3.05, 0.26, 30.9], [3.05, 3.15, 30.88], [4.48, 4.59, 29.7], [1.66, 4.63, 27.96], [3.01, 3.11, 27.12], [0.18, 3.13, 50.83], [1.62, 1.68, 50.12], [4.49, 1.7, 48.37], [0.17, 3.14, 47.19], [0.17, 0.26, 47.17], [1.61, 1.7, 45.97], [4.49, 1.7, 44.41], [0.17, 3.15, 43.13], [0.17, 0.26, 43.13], [1.61, 1.7, 41.84], [4.49, 1.7, 40.25], [0.17, 3.15, 39.04], [0.17, 0.26, 39.04], [1.61, 1.7, 37.83], [4.49, 1.7, 36.24], [0.17, 3.15, 34.96], [0.17, 0.26, 34.96], [1.61, 1.7, 33.67], [4.49, 1.7, 32.09], [0.18, 3.15, 30.91], [0.17, 0.25, 30.89], [1.6, 1.7, 29.69], [4.57, 1.74, 28.08], [0.07, 0.19, 27.09]], "relaxed_positions_A": [[4.23, 1.35, 6.78], [4.41, 4.24, 6.77], [2.94, 2.9, 7.02], [5.71, 0.01, 7.02], [1.5, 4.38, 7.21], [1.38, 1.49, 7.21], [2.84, 0.08, 8.84], [0.04, 2.96, 8.83], [3.25, 2.84, 8.96], [5.4, 5.72, 8.96], [1.24, 1.65, 10.7], [1.64, 4.54, 10.71], [0.01, 5.77, 11.01], [2.87, 2.88, 11.01], [4.5, 4.15, 11.29], [4.14, 1.26, 11.29], [2.91, 5.64, 13.03], [5.73, 2.75, 13.03], [2.49, 2.97, 13.03], [0.39, 0.08, 13.03], [4.14, 1.26, 14.78], [4.5, 4.15, 14.78], [2.88, 2.89, 15.07], [0.0, 0.0, 15.07], [1.62, 4.52, 15.36], [1.26, 1.63, 15.36], [2.85, 0.14, 17.11], [0.03, 3.03, 17.11], [3.27, 2.81, 17.11], [5.37, 5.7, 17.11], [1.26, 1.63, 18.85], [1.62, 4.52, 18.85], [0.0, 0.0, 19.14], [2.88, 2.89, 19.14], [4.5, 4.15, 19.43], [4.14, 1.26, 19.43], [2.91, 5.63, 21.17], [5.73, 2.74, 21.17], [2.48, 2.98, 21.18], [0.4, 0.09, 21.18], [4.09, 1.21, 22.94], [4.56, 4.1, 22.93], [2.88, 2.9, 23.22], [0.01, 0.01, 23.22], [1.69, 4.59, 23.51], [1.19, 1.69, 23.53], [2.94, 0.2, 25.22], [5.75, 3.1, 25.24], [3.25, 2.78, 25.22], [5.36, 5.6, 25.23], [3.06, 0.24, 50.89], [4.5, 4.57, 50.17], [1.61, 4.59, 48.43], [3.05, 0.26, 47.25], [3.05, 3.15, 47.23], [4.49, 4.59, 46.02], [1.61, 4.59, 44.47], [3.05, 0.26, 43.18], [3.05, 3.15, 43.18], [4.49, 4.59, 41.9], [1.61, 4.59, 40.31], [3.05, 0.26, 39.1], [3.05, 3.14, 39.1], [4.49, 4.59, 37.89], [1.61, 4.59, 36.3], [3.05, 0.26, 35.01], [3.05, 3.15, 35.01], [4.49, 4.59, 33.73], [1.61, 4.59, 32.14], [3.05, 0.25, 30.92], [3.05, 3.14, 30.9], [4.49, 4.58, 29.71], [1.66, 4.65, 27.94], [3.02, 3.12, 27.1], [0.18, 3.13, 50.89], [1.62, 1.68, 50.17], [4.49, 1.7, 48.43], [0.17, 3.14, 47.25], [0.17, 0.26, 47.23], [1.61, 1.7, 46.02], [4.49, 1.7, 44.47], [0.17, 3.15, 43.18], [0.17, 0.26, 43.18], [1.61, 1.7, 41.9], [4.49, 1.7, 40.31], [0.17, 3.15, 39.1], [0.17, 0.26, 39.1], [1.61, 1.7, 37.89], [4.49, 1.7, 36.3], [0.17, 3.15, 35.01], [0.17, 0.26, 35.01], [1.61, 1.7, 33.73], [4.49, 1.7, 32.12], [0.18, 3.15, 30.93], [0.17, 0.25, 30.91], [1.6, 1.69, 29.69], [4.57, 1.75, 28.07], [0.07, 0.2, 27.06]], "largest_force_eV_per_A": 0.045}, "notes_on_the_results": {"warnings": ["In the slab of LaCuOS, the elements' potentials have shifted from the bulk's by amounts that differ by 0.28 eV, and their mean places its edges.", "LaCuOS's bare levels, and so the dipole, are those of its partly filled plane, and may be far from a real surface's. So may the line-up, where the crystals hardly bond.", "Alone, the slab of LaCuOS has rearranged, moving an atom of Cu by 2.9 Å. Its bare levels are that slab's, and the work is measured against it.", "The joined cell is the search's own, and wasn't started again from the lower bare film, so it may not be the lowest. A lower one would have a higher work, and could have another line-up and dipole.", "The comparison with measurements had each search's own bare slabs and joined cell, so it doesn't test a work that is found this way."]}, "run_times": ["structure search with the learned potential PET-MAD and D3 (98 atoms): 212 s on 16 vCPUs (AMD EPYC).", "r²SCAN+rVV10 potentials and edges of a bulk crystal in our DFT code, 2 runs (8 to 20 atoms): 4 to 13 s each on 16 vCPUs (AMD EPYC).", "HSE06 band edges of a bulk crystal in our DFT code (20 atoms): 32 s on 60 vCPUs (AMD EPYC).", "HSE06 band edges of a bulk crystal in our DFT code (8 atoms): 9 s on 16 vCPUs (AMD EPYC).", "r²SCAN+rVV10 relaxation of a slab in our DFT code, 5 runs (48 to 98 atoms): 102 to 1,338 s each on 16 vCPUs (Intel Xeon).", "r²SCAN+rVV10 single point of a slab in our DFT code, 5 runs (48 to 98 atoms): 34 to 305 s each on 16 vCPUs (Intel Xeon).", "r²SCAN+rVV10 relaxation of the film that starts from the table's slab in our DFT code (48 atoms): 152 s on 16 vCPUs (Intel Xeon).", "r²SCAN+rVV10 single point of the film that starts from the table's slab in our DFT code (48 atoms): 98 s on 16 vCPUs (Intel Xeon).", "HSE06 band edges of SrHfO₃, at listed points and over the zone, in our DFT code (20 atoms): 21 s on 16 vCPUs (AMD EPYC).", "HSE06 band edges of LaCuOS, at listed points and over the zone, in our DFT code (8 atoms): 12 s on 16 vCPUs (Intel Xeon)."]}